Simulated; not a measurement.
{"material": "C222₁ Y₃TaO₇(110) on P-3m1 CaMg₂As₂(0001)", "family": "junctions of semiconductors and insulators", "design": {"substrate": "CaMg2As2", "film": "Y3TaO7", "fit": 1}, "method": "One abrupt interface between two stoichiometric slabs in vacuum, at 0 K, with the film strained to the substrate. Indices are on the axes of each space group's standard setting. Each crystal was relaxed beforehand in r²SCAN+rVV10 in VASP. The learned potential PET-MAD ranked its faces and endings, and with D3 chose the arrangement, and but for magnetic metals and some other magnets set the film's thinning and inner displacements and each slab's far face, which DFT holds as they are. r²SCAN+rVV10 in our DFT code (PAW, 480 eV, dipole correction) relaxed up to 6 Å on each side of the interface, and the same atoms of each slab alone, for up to three pairs of endings. The values are those of the pair with the highest work of separation less the cost of its two cuts, which is the potential's less what the bare slabs gain in DFT. Band edges are those of the unstrained bulk crystals in HSE06, plus any spin–orbit shift from r²SCAN in VASP, lined up by the atoms' potentials in each slab's middle, and followed to the interface along any field there.", "check_against_measurements": {"summary": "The valence offsets were compared with published measurements on 103 pairs, whatever face was measured, and the conduction offsets on 40, many of them derived from measured gaps. They were 0.91 and 0.93 eV off (root mean square). Half of the valence offsets were within 0.38 eV, but 19 missed by over 1 eV, and the worst by 3.9 eV. Sorted afterwards, those with a face that is said to be made neutral by a partly filled plane, or with a warning of a field, did no better than predicting no change, and those with a gap of over 6 eV were about 1.2 eV off. The work and the dipole are unchecked. About a fifth of the library was added after this comparison: most of its magnets, ordered alloys and semimetals, every crystal of over 24 atoms, and those with Pr, Nd or a noble gas.", "properties": {"valence offset": {"bar": "missed, with a mean error in a change of 0.92 eV, against a bar of 0.35 and 1.76 for predicting no change", "least_change_taken_as_resolved": "0.95 eV"}, "conduction offset": {"bar": "missed, with a mean error in a change of 0.70 eV, against a bar of 0.35 and 1.42 for predicting no change", "least_change_taken_as_resolved": "0.95 eV"}}}, "warnings": ["Nothing tests how far the two crystals would react in time, or whether this interface could be grown. Other faces, endings or oxygen contents can give very different values."], "caution": "Some of these results are doubtful; see the notes after them.", "substrate": {"formula": "CaMg2As2", "space_group": "P-3m1", "lattice_lengths_A": [4.335, 4.335, 7.099], "face": "(0001)", "cells_in_the_ending": 1, "outer_planes_before_relaxing": "Mg, As at 0.8 Å, Ca at 2.6 Å", "on_the_relaxed_bare_face": "each element's outermost atom lies at a depth of 0.0 Å for Mg, 0.6 Å for As and 2.5 Å for Ca", "hse06_gap_eV": 1.84, "r2scan_rvv10_gap_without_spin_orbit_coupling_eV": 1.64, "spin_orbit_coupling_included": true, "bare_ionisation_energy_eV": 3.96, "bare_electron_affinity_eV": 2.11}, "film": {"formula": "Y3TaO7", "space_group": "C222_1", "lattice_lengths_A": [7.451, 10.467, 7.424], "face": "(110)", "cells_in_the_ending": 1, "outer_planes_before_relaxing": "O₃, Y₂ at 0.9 Å, Y₂ at 1.2 Å, O₃ at 1.9 Å (the cut goes through a plane of O₄, and leaves it partly filled, with O₃)", "on_the_relaxed_bare_face": "each element's outermost atom lies at a depth of 0.0 Å for O, 0.7 Å for Y and 3.9 Å for Ta", "note": "The lattice lengths are the unstrained crystal's, and the bare levels the strained film's.", "hse06_gap_eV": 5.07, "r2scan_rvv10_gap_without_spin_orbit_coupling_eV": 4.06, "spin_orbit_coupling_included": true, "bare_ionisation_energy_eV": 7.03, "bare_electron_affinity_eV": 1.97}, "fit": "2 cells of Y₃TaO₇(110) on 6 of CaMg₂As₂(0001), with [001] along [1-100], in 97.7 Å² and 222 atoms; the film is strained by +1.2% and +1.1% in the plane and −0.8% along its normal", "values": {"valence_offset_eV": -3.45, "conduction_offset_eV": -0.23, "work_of_separation_J_per_m2": 1.14, "shortest_distance_across_A": 2.0, "interface_dipole_eV": -0.38, "alignment": "staggered (type II), with the lower conduction edge in Y₃TaO₇ and the higher valence edge in CaMg₂As₂"}, "standard_errors": {}, "definitions": {"valence_offset_eV": "The film's valence edge less the substrate's.", "conduction_offset_eV": "The film's conduction edge less the substrate's.", "work_of_separation_J_per_m2": "The energy to part the interface into two relaxed slabs, with the film still strained.", "shortest_distance_across_A": "The shortest distance between an atom of the substrate and one of the film.", "interface_dipole_eV": "How far joining raises the film's levels against the substrate's, from where a common vacuum level puts them."}, "search": ["the learned potential PET-MAD, with D3's dispersion, relaxed 32 placings of 2 pairs of endings, and has a work of separation of 1.23 J/m² for this one", "CaMg₂As₂ ends, before relaxing and in one cell of its face, in Mg, As at 0.8 Å, Ca at 2.6 Å", "Y₃TaO₇ ends, before relaxing and in one cell of its face, in O₃, Y₂ at 0.9 Å, Y₂ at 1.2 Å, O₃ at 1.9 Å (the cut goes through a plane of O₄, and leaves it partly filled, with O₃)", "Y₃TaO₇ is chiral, and the search may have laid it in either hand"], "other_endings": ["in the same DFT with Y₃TaO₇ ending in O, O₃ at 1.5 Å, Y₂Ta₂ at 1.9 Å, O₃ at 2.3 Å (the cut goes through a plane of O₂, and leaves it partly filled, with O), which ranks 0.23 J/m² behind: valence offset −3.85 eV, conduction offset −0.62 eV, dipole +0.02 eV and work of separation 0.91 J/m², with a bare ionisation energy of 7.82 eV for Y₃TaO₇ and O–Mg nearest across (its joined cell's furthest atom, of O, moved 1.32 Å; less sure, for a rearranged joined cell)"], "bonding": "shortest distance across 2.00 Å (O–Mg, the film's atom first); contacts within 1.17 times their covalent radii and 0.7 Å of both atoms' shortest: O–Mg 6.1 per nm² at 2.00–2.11 Å, Y–As 4.1 per nm² at 3.12–3.40 Å", "structure": {"cell_A": [[0.0, 7.509, 0.0], [-13.006, 0.0, 0.0], [0.0, 0.0, 51.84]], "symbols": "Mg As Ca As Mg Mg As Ca As Mg Mg As Ca As Mg Mg As Ca As Mg Mg As Ca As Mg Mg As Ca As Mg Mg As Ca As Mg Mg As Ca As Mg Mg As Ca As Mg Mg As Ca As Mg Mg As Ca As Mg Mg As Ca As Mg Mg As Ca As Mg Mg As Ca As Mg Mg As Ca As Mg Mg As Ca As Mg Mg As Ca As Mg Mg As Ca As Mg O O O O Ta Y Y Ta O O O O O O O Y Y Y Y O O O O O O O Ta Y Y Ta O O O O O O O Y Y Y Y O O O O O O O Ta Y Y Ta O O O O O O O Y Y Y Y O O O O O O O Ta Y Y Ta O O O O O O O Y Y Y Y O O O O O O O Ta Y Y Ta O O O O O O O Y Y Y Y O O O O O O O Ta Y Y Ta O O O O O O O Y Y Y Y O O O", "substrate_atoms": 90, "positions_from_the_learned_potential_A": [[-6.51, 1.26, 6.59], [-8.67, 2.51, 7.21], [-8.67, 0.0, 9.04], [-6.5, 1.25, 10.79], [-8.67, 2.5, 11.61], [-6.5, 1.25, 13.51], [-8.67, 2.5, 14.33], [-8.67, 7.51, 16.11], [-6.5, 1.25, 17.89], [-8.67, 2.5, 18.71], [-6.5, 1.25, 20.61], [-8.67, 2.53, 21.43], [-8.63, 0.0, 23.04], [-6.52, 1.12, 24.76], [-8.81, 1.8, 25.78], [-8.67, 5.01, 6.59], [-10.84, 6.26, 7.21], [-10.84, 3.76, 9.04], [-8.67, 5.01, 10.79], [-10.84, 6.26, 11.61], [-8.67, 5.01, 13.51], [-10.84, 6.26, 14.33], [-10.84, 3.75, 16.11], [-8.67, 5.01, 17.89], [-10.84, 6.26, 18.71], [-8.67, 5.01, 20.61], [-10.84, 6.23, 21.42], [-10.9, 3.73, 23.18], [-8.69, 4.66, 26.26], [-11.13, 6.26, 25.98], [-2.17, 1.26, 6.59], [-4.34, 2.51, 7.21], [-4.33, 0.0, 9.04], [-2.17, 1.25, 10.79], [-4.34, 2.5, 11.61], [-2.17, 1.25, 13.51], [-4.34, 2.5, 14.33], [-4.34, 7.51, 16.11], [-2.17, 1.25, 17.89], [-4.34, 2.5, 18.71], [-2.17, 1.25, 20.61], [-4.34, 2.51, 21.4], [-4.29, 0.04, 23.21], [-2.11, 1.58, 24.96], [-4.57, 2.52, 25.86], [-4.34, 5.01, 6.59], [-6.5, 6.26, 7.21], [-6.5, 3.76, 9.04], [-4.34, 5.01, 10.79], [-6.5, 6.26, 11.61], [-4.34, 5.01, 13.51], [-6.5, 6.26, 14.33], [-6.5, 3.75, 16.11], [-4.34, 5.01, 17.89], [-6.5, 6.26, 18.71], [-4.34, 5.01, 20.61], [-6.5, 6.23, 21.42], [-6.43, 3.69, 23.26], [-4.19, 4.99, 25.02], [-6.14, 6.27, 25.93], [-10.84, 1.26, 6.59], [-0.0, 2.51, 7.21], [-13.0, 0.0, 9.04], [-10.84, 1.25, 10.79], [0.0, 2.5, 11.61], [-10.84, 1.25, 13.51], [0.0, 2.5, 14.33], [0.0, 0.0, 16.11], [-10.84, 1.25, 17.89], [0.0, 2.5, 18.71], [-10.84, 1.25, 20.61], [-13.0, 2.51, 21.4], [-0.12, 7.49, 23.23], [-10.86, 1.03, 24.61], [-12.56, 2.57, 25.73], [-0.0, 5.01, 6.59], [-2.17, 6.26, 7.21], [-2.16, 3.76, 9.04], [-13.01, 5.01, 10.79], [-2.17, 6.26, 11.61], [0.0, 5.01, 13.51], [-2.17, 6.26, 14.33], [-2.17, 3.75, 16.11], [0.0, 5.01, 17.89], [-2.17, 6.26, 18.71], [0.0, 5.01, 20.61], [-2.18, 6.27, 21.39], [-2.15, 3.84, 23.23], [-0.2, 5.04, 25.12], [-2.3, 6.74, 25.9], [-1.66, 5.17, 45.25], [-4.11, 0.93, 44.03], [-1.72, 2.51, 43.93], [-4.18, 4.11, 44.02], [-2.25, 4.45, 43.76], [-11.82, 6.18, 43.61], [-12.23, 2.51, 43.61], [-2.28, 0.7, 43.43], [-0.44, 0.26, 43.77], [-2.91, 6.31, 43.11], [-0.25, 4.52, 43.04], [-2.31, 0.9, 41.59], [-2.42, 4.25, 41.56], [-11.91, 6.38, 41.5], [-11.96, 2.45, 41.44], [-3.25, 6.28, 40.79], [-0.27, 4.39, 40.79], [-12.96, 0.65, 40.35], [-3.38, 2.63, 40.39], [-1.17, 6.28, 39.79], [-1.26, 2.52, 39.74], [-4.24, 0.46, 39.54], [-4.1, 4.71, 39.44], [-12.84, 0.84, 38.03], [-3.81, 2.53, 37.95], [-12.78, 4.09, 37.89], [-10.91, 4.4, 37.56], [-0.94, 6.23, 37.56], [-1.34, 2.47, 37.55], [-10.88, 0.65, 37.55], [-2.5, 0.34, 37.21], [-11.47, 6.28, 37.16], [-2.44, 4.59, 37.08], [-11.19, 0.95, 35.66], [-11.05, 4.22, 35.57], [-1.01, 6.28, 35.37], [-1.09, 2.53, 35.31], [-11.89, 6.33, 34.75], [-2.32, 4.4, 34.7], [-2.08, 0.65, 34.38], [-12.02, 2.58, 34.33], [-3.32, 6.28, 33.78], [-3.39, 2.52, 33.71], [-12.87, 0.46, 33.51], [-12.73, 4.71, 33.42], [-1.95, 0.85, 31.98], [-12.48, 2.53, 31.93], [-1.94, 4.16, 31.95], [-0.06, 4.39, 31.54], [-3.05, 6.2, 31.53], [-3.47, 2.53, 31.54], [-0.0, 0.64, 31.56], [-11.1, 0.42, 31.13], [-0.56, 6.29, 31.15], [-11.13, 4.64, 31.06], [-0.27, 0.9, 29.63], [-0.29, 4.19, 29.51], [-3.03, 5.94, 29.35], [-3.14, 2.6, 29.34], [-0.9, 6.36, 28.77], [-11.0, 4.41, 28.7], [-4.27, 0.59, 28.67], [-1.22, 2.32, 28.27], [-11.84, 6.43, 27.88], [-12.05, 2.48, 27.66], [-2.21, 0.28, 27.72], [-8.16, 5.17, 45.25], [-10.61, 0.93, 44.03], [-8.22, 2.51, 43.93], [-10.68, 4.11, 44.02], [-8.75, 4.45, 43.76], [-5.32, 6.18, 43.61], [-5.73, 2.51, 43.61], [-8.79, 0.7, 43.43], [-6.94, 0.26, 43.77], [-9.42, 6.31, 43.11], [-6.75, 4.52, 43.04], [-8.81, 0.9, 41.59], [-8.92, 4.25, 41.56], [-5.41, 6.38, 41.5], [-5.46, 2.45, 41.44], [-9.76, 6.28, 40.79], [-6.78, 4.39, 40.79], [-6.45, 0.65, 40.35], [-9.88, 2.63, 40.39], [-7.68, 6.28, 39.79], [-7.77, 2.52, 39.74], [-10.74, 0.46, 39.54], [-10.6, 4.71, 39.44], [-6.34, 0.84, 38.03], [-10.32, 2.53, 37.95], [-6.28, 4.09, 37.89], [-4.4, 4.4, 37.56], [-7.44, 6.23, 37.56], [-7.84, 2.47, 37.55], [-4.38, 0.65, 37.55], [-9.0, 0.34, 37.21], [-4.96, 6.28, 37.16], [-8.94, 4.59, 37.08], [-4.69, 0.95, 35.66], [-4.54, 4.22, 35.57], [-7.51, 6.28, 35.37], [-7.59, 2.53, 35.31], [-5.39, 6.33, 34.75], [-8.83, 4.4, 34.7], [-8.58, 0.65, 34.38], [-5.52, 2.58, 34.33], [-9.82, 6.28, 33.78], [-9.9, 2.52, 33.71], [-6.36, 0.46, 33.51], [-6.23, 4.71, 33.42], [-8.46, 0.87, 31.99], [-5.97, 2.53, 31.92], [-8.45, 4.17, 31.95], [-6.57, 4.43, 31.56], [-9.56, 6.24, 31.55], [-9.98, 2.55, 31.55], [-6.53, 0.66, 31.54], [-4.6, 0.37, 31.04], [-7.08, 6.31, 31.17], [-4.62, 4.61, 31.1], [-6.83, 0.97, 29.65], [-6.74, 4.27, 29.54], [-9.61, 6.24, 29.39], [-9.69, 2.69, 29.37], [-7.68, 6.57, 28.58], [-4.57, 4.45, 28.73], [-10.77, 0.78, 28.58], [-7.54, 2.6, 28.33], [-5.56, 6.43, 27.88], [-5.29, 2.48, 27.73], [-8.73, 0.83, 27.57]], "relaxed_positions_A": [[-6.51, 1.26, 6.59], [-8.67, 2.51, 7.21], [-8.67, 0.0, 9.04], [-6.5, 1.25, 10.79], [-8.67, 2.5, 11.61], [-6.5, 1.25, 13.51], [-8.67, 2.5, 14.33], [-8.67, 7.51, 16.11], [-6.5, 1.25, 17.89], [-8.67, 2.5, 18.71], [-6.5, 1.25, 20.61], [-8.67, 2.53, 21.45], [-8.63, 0.03, 23.05], [-6.52, 1.13, 24.83], [-8.82, 1.8, 25.81], [-8.67, 5.01, 6.59], [-10.84, 6.26, 7.21], [-10.84, 3.76, 9.04], [-8.67, 5.01, 10.79], [-10.84, 6.26, 11.61], [-8.67, 5.01, 13.51], [-10.84, 6.26, 14.33], [-10.84, 3.75, 16.11], [-8.67, 5.01, 17.89], [-10.84, 6.26, 18.71], [-8.67, 5.01, 20.61], [-10.84, 6.23, 21.44], [-10.91, 3.71, 23.16], [-8.7, 4.68, 26.32], [-11.13, 6.28, 26.02], [-2.17, 1.26, 6.59], [-4.34, 2.51, 7.21], [-4.33, 0.0, 9.04], [-2.17, 1.25, 10.79], [-4.34, 2.5, 11.61], [-2.17, 1.25, 13.51], [-4.34, 2.5, 14.33], [-4.34, 7.51, 16.11], [-2.17, 1.25, 17.89], [-4.34, 2.5, 18.71], [-2.17, 1.25, 20.61], [-4.33, 2.51, 21.42], [-4.3, 0.04, 23.24], [-2.1, 1.61, 25.05], [-4.56, 2.52, 25.9], [-4.34, 5.01, 6.59], [-6.5, 6.26, 7.21], [-6.5, 3.76, 9.04], [-4.34, 5.01, 10.79], [-6.5, 6.26, 11.61], [-4.34, 5.01, 13.51], [-6.5, 6.26, 14.33], [-6.5, 3.75, 16.11], [-4.34, 5.01, 17.89], [-6.5, 6.26, 18.71], [-4.34, 5.01, 20.61], [-6.5, 6.23, 21.45], [-6.4, 3.69, 23.25], [-4.18, 5.0, 25.1], [-6.14, 6.29, 25.97], [-10.84, 1.26, 6.59], [-0.0, 2.51, 7.21], [-13.0, 0.0, 9.04], [-10.84, 1.25, 10.79], [0.0, 2.5, 11.61], [-10.84, 1.25, 13.51], [0.0, 2.5, 14.33], [0.0, 0.0, 16.11], [-10.84, 1.25, 17.89], [0.0, 2.5, 18.71], [-10.84, 1.25, 20.61], [-13.01, 2.51, 21.41], [-0.12, 7.5, 23.24], [-10.86, 1.04, 24.64], [-12.54, 2.58, 25.77], [-0.0, 5.01, 6.59], [-2.17, 6.26, 7.21], [-2.16, 3.76, 9.04], [-13.01, 5.01, 10.79], [-2.17, 6.26, 11.61], [0.0, 5.01, 13.51], [-2.17, 6.26, 14.33], [-2.17, 3.75, 16.11], [0.0, 5.01, 17.89], [-2.17, 6.26, 18.71], [0.0, 5.01, 20.61], [-2.18, 6.27, 21.42], [-2.16, 3.84, 23.24], [-0.2, 5.05, 25.17], [-2.28, 6.73, 25.93], [-1.66, 5.17, 45.29], [-4.12, 0.93, 44.07], [-1.73, 2.51, 43.97], [-4.18, 4.11, 44.05], [-2.25, 4.45, 43.79], [-11.82, 6.18, 43.65], [-12.24, 2.51, 43.65], [-2.29, 0.7, 43.47], [-0.44, 0.26, 43.8], [-2.92, 6.31, 43.15], [-0.25, 4.52, 43.07], [-2.31, 0.9, 41.63], [-2.42, 4.25, 41.59], [-11.91, 6.38, 41.54], [-11.97, 2.45, 41.48], [-3.26, 6.28, 40.83], [-0.28, 4.39, 40.83], [-12.96, 0.65, 40.39], [-3.38, 2.63, 40.43], [-1.18, 6.28, 39.83], [-1.27, 2.52, 39.77], [-4.24, 0.46, 39.57], [-4.1, 4.71, 39.48], [-12.85, 0.84, 38.07], [-3.82, 2.53, 37.98], [-12.79, 4.09, 37.93], [-10.91, 4.4, 37.6], [-0.94, 6.23, 37.59], [-1.34, 2.47, 37.59], [-10.88, 0.65, 37.58], [-2.5, 0.34, 37.25], [-11.47, 6.28, 37.2], [-2.45, 4.59, 37.11], [-11.19, 0.95, 35.7], [-11.05, 4.22, 35.61], [-1.02, 6.28, 35.41], [-1.09, 2.53, 35.34], [-11.9, 6.33, 34.78], [-2.33, 4.4, 34.74], [-2.09, 0.65, 34.42], [-12.03, 2.58, 34.37], [-3.32, 6.28, 33.81], [-3.4, 2.52, 33.75], [-12.87, 0.46, 33.55], [-12.74, 4.71, 33.46], [-1.96, 0.84, 32.02], [-12.48, 2.53, 31.96], [-1.94, 4.16, 32.0], [-0.06, 4.39, 31.56], [-3.05, 6.2, 31.57], [-3.47, 2.54, 31.57], [-0.01, 0.65, 31.58], [-11.11, 0.41, 31.17], [-0.55, 6.29, 31.19], [-11.13, 4.63, 31.1], [-0.29, 0.91, 29.67], [-0.29, 4.18, 29.56], [-3.03, 5.96, 29.4], [-3.13, 2.59, 29.38], [-0.9, 6.36, 28.8], [-10.99, 4.41, 28.72], [-4.26, 0.57, 28.71], [-1.23, 2.31, 28.27], [-11.84, 6.43, 27.93], [-12.05, 2.49, 27.7], [-2.21, 0.26, 27.76], [-8.17, 5.17, 45.29], [-10.62, 0.93, 44.07], [-8.23, 2.51, 43.97], [-10.68, 4.11, 44.05], [-8.76, 4.45, 43.79], [-5.32, 6.18, 43.65], [-5.73, 2.51, 43.65], [-8.79, 0.7, 43.47], [-6.94, 0.26, 43.8], [-9.42, 6.31, 43.15], [-6.76, 4.52, 43.07], [-8.81, 0.9, 41.63], [-8.92, 4.25, 41.59], [-5.41, 6.38, 41.54], [-5.46, 2.45, 41.48], [-9.76, 6.28, 40.83], [-6.78, 4.39, 40.83], [-6.46, 0.65, 40.39], [-9.88, 2.63, 40.43], [-7.68, 6.28, 39.83], [-7.77, 2.52, 39.77], [-10.74, 0.46, 39.57], [-10.61, 4.71, 39.48], [-6.34, 0.84, 38.07], [-10.32, 2.53, 37.98], [-6.29, 4.09, 37.93], [-4.41, 4.4, 37.6], [-7.44, 6.23, 37.59], [-7.85, 2.47, 37.59], [-4.38, 0.65, 37.58], [-9.01, 0.34, 37.25], [-4.97, 6.28, 37.2], [-8.95, 4.59, 37.11], [-4.69, 0.95, 35.7], [-4.55, 4.22, 35.61], [-7.52, 6.28, 35.41], [-7.6, 2.53, 35.34], [-5.39, 6.33, 34.78], [-8.83, 4.4, 34.74], [-8.59, 0.65, 34.42], [-5.52, 2.58, 34.37], [-9.82, 6.28, 33.81], [-9.9, 2.52, 33.75], [-6.37, 0.46, 33.55], [-6.23, 4.71, 33.46], [-8.47, 0.86, 32.04], [-5.97, 2.53, 31.96], [-8.45, 4.16, 32.0], [-6.57, 4.43, 31.58], [-9.55, 6.24, 31.58], [-9.98, 2.55, 31.58], [-6.54, 0.66, 31.56], [-4.6, 0.37, 31.08], [-7.08, 6.3, 31.21], [-4.62, 4.61, 31.14], [-6.85, 0.98, 29.69], [-6.76, 4.25, 29.59], [-9.61, 6.24, 29.44], [-9.69, 2.7, 29.42], [-7.71, 6.58, 28.59], [-4.58, 4.46, 28.76], [-10.78, 0.79, 28.62], [-7.54, 2.61, 28.34], [-5.57, 6.42, 27.94], [-5.28, 2.49, 27.78], [-8.76, 0.84, 27.61]], "largest_force_eV_per_A": 0.049}, "notes_on_the_results": {"warnings": ["Y₃TaO₇'s bare levels, and so the dipole, are those of its partly filled plane, and may be far from a real surface's. So may the line-up, where the crystals hardly bond.", "The joined cell has rearranged, moving an atom of As in CaMg₂As₂ by 1.4 Å, and another search could end elsewhere."]}, "run_times": ["structure search with the learned potential PET-MAD and D3 (222 atoms): 564 s on 16 vCPUs (AMD EPYC).", "r²SCAN+rVV10 potentials and edges of a bulk crystal in our DFT code, 2 runs (5 to 22 atoms): 8 to 15 s each on 16 vCPUs (AMD EPYC).", "HSE06 band edges of a bulk crystal in our DFT code (5 atoms): 8 s on 16 vCPUs (AMD EPYC).", "HSE06 band edges of a bulk crystal in our DFT code (22 atoms): 13 s on 60 vCPUs (AMD EPYC).", "r²SCAN+rVV10 relaxation of a slab in our DFT code, 5 runs (90 to 222 atoms): 44 to 1,013 s each on 16 vCPUs (AMD EPYC, Intel Xeon).", "r²SCAN+rVV10 single point of a slab in our DFT code, 5 runs (90 to 222 atoms): 57 to 637 s each on 16 vCPUs (AMD EPYC, Intel Xeon)."]}